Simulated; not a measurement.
{"material": "R-3m Ba₃P₂O₈(01-15) on P6₃mc CdSe(10-10)", "family": "junctions of semiconductors and insulators", "design": {"substrate": "CdSe", "film": "Ba3P2O8", "fit": 1}, "method": "One abrupt interface between two stoichiometric slabs in vacuum, at 0 K, with the film strained to the substrate. Indices are on the axes of each space group's standard setting. Each crystal was relaxed beforehand in r²SCAN+rVV10 in VASP. The learned potential PET-MAD ranked its faces and endings, and with D3 chose the arrangement, and but for magnetic metals and some other magnets set the film's thinning and inner displacements and each slab's far face, which DFT holds as they are. r²SCAN+rVV10 in our DFT code (PAW, 480 eV, dipole correction) relaxed up to 6 Å on each side of the interface, and the same atoms of each slab alone, for up to three pairs of endings. The values are those of the pair with the highest work of separation less the cost of its two cuts, which is the potential's less what the bare slabs gain in DFT. Band edges are those of the unstrained bulk crystals in HSE06, plus any spin–orbit shift from r²SCAN in VASP, lined up by the atoms' potentials in each slab's middle, and followed to the interface along any field there.", "check_against_measurements": {"summary": "The valence offsets were compared with published measurements on 103 pairs, whatever face was measured, and the conduction offsets on 40, many of them derived from measured gaps. They were 0.91 and 0.93 eV off (root mean square). Half of the valence offsets were within 0.38 eV, but 19 missed by over 1 eV, and the worst by 3.9 eV. Sorted afterwards, those with a face that is said to be made neutral by a partly filled plane, or with a warning of a field, did no better than predicting no change, and those with a gap of over 6 eV were about 1.2 eV off. The work and the dipole are unchecked. About a fifth of the library was added after this comparison: most of its magnets, ordered alloys and semimetals, every crystal of over 24 atoms, and those with Pr, Nd or a noble gas.", "properties": {"valence offset": {"bar": "missed, with a mean error in a change of 0.92 eV, against a bar of 0.35 and 1.76 for predicting no change", "least_change_taken_as_resolved": "0.95 eV"}, "conduction offset": {"bar": "missed, with a mean error in a change of 0.70 eV, against a bar of 0.35 and 1.42 for predicting no change", "least_change_taken_as_resolved": "0.95 eV"}}}, "known_limit": "Our DFT code often warns that a k-mesh, which is shifted off Γ, lacks the crystal's symmetry. For 107 bulk crystals with that warning, the HSE06 gaps were within 0.1 eV of VASP's. Its effect on the slabs is untested.", "warnings": ["Nothing tests how far the two crystals would react in time, or whether this interface could be grown. Other faces, endings or oxygen contents can give very different values."], "caution": "Some of these results are doubtful; see the notes after them.", "substrate": {"formula": "CdSe", "space_group": "P6_3mc", "lattice_lengths_A": [4.328, 4.328, 7.049], "face": "(10-10)", "cells_in_the_ending": 1, "outer_planes_before_relaxing": "CdSe, CdSe at 1.2 Å", "on_the_relaxed_bare_face": "each element's outermost atom lies at a depth of 0.0 Å for Se and 0.8 Å for Cd", "hse06_gap_eV": 1.46, "r2scan_rvv10_gap_without_spin_orbit_coupling_eV": 1.08, "spin_orbit_coupling_included": true, "bare_ionisation_energy_eV": 6.23, "bare_electron_affinity_eV": 4.77}, "film": {"formula": "Ba3P2O8", "space_group": "R-3m", "lattice_lengths_A": [5.575, 5.575, 20.902], "face": "(01-15)", "cells_in_the_ending": 1, "outer_planes_before_relaxing": "O₃, O at 0.6 Å, Ba₃P₂ at 1.0 Å, O at 1.5 Å", "on_the_relaxed_bare_face": "each element's outermost atom lies at a depth of 0.0 Å for O, 0.9 Å for Ba and 0.9 Å for P", "note": "The lattice lengths are the unstrained crystal's, and the bare levels the strained film's.", "hse06_gap_eV": 7.06, "r2scan_rvv10_gap_without_spin_orbit_coupling_eV": 5.98, "spin_orbit_coupling_included": true, "bare_ionisation_energy_eV": 7.33, "bare_electron_affinity_eV": 0.27}, "fit": "2 cells of Ba₃P₂O₈(01-15) on 4 of CdSe(10-10), with [2-1-10] along [2-42-3], in 122.0 Å² and 252 atoms; the film is strained by +4.2% and −1.4% in the plane and −0.8% along its normal", "values": {"valence_offset_eV": -2.11, "conduction_offset_eV": 3.49, "work_of_separation_J_per_m2": 0.48, "shortest_distance_across_A": 2.27, "interface_dipole_eV": -1.01, "alignment": "straddling (type I), with the lower conduction edge in CdSe and the higher valence edge in CdSe"}, "standard_errors": {}, "definitions": {"valence_offset_eV": "The film's valence edge less the substrate's.", "conduction_offset_eV": "The film's conduction edge less the substrate's.", "work_of_separation_J_per_m2": "The energy to part the interface into two relaxed slabs, with the film still strained.", "shortest_distance_across_A": "The shortest distance between an atom of the substrate and one of the film.", "interface_dipole_eV": "How far joining raises the film's levels against the substrate's, from where a common vacuum level puts them."}, "search": ["the learned potential PET-MAD, with D3's dispersion, relaxed 32 placings, and has a work of separation of 0.50 J/m² for this one", "CdSe ends, before relaxing and in one cell of its face, in CdSe, CdSe at 1.2 Å", "Ba₃P₂O₈ ends, before relaxing and in one cell of its face, in O₃, O at 0.6 Å, Ba₃P₂ at 1.0 Å, O at 1.5 Å"], "other_endings": [], "bonding": "shortest distance across 2.27 Å (O–Cd, the film's atom first); contacts within 1.17 times their covalent radii and 0.7 Å of both atoms' shortest: O–Cd 2.5 per nm² at 2.27–2.34 Å, Ba–Se 3.3 per nm² at 3.24–3.87 Å", "structure": {"cell_A": [[8.657, 7.049, 0.0], [-8.657, 7.049, 0.0], [0.0, 0.0, 53.76]], "symbols": "Cd Se Cd Se Cd Se Cd Se Cd Se Cd Se Cd Se Cd Se Cd Se Cd Se Cd Se Cd Se Cd Se Cd Se Cd Se Cd Se Cd Se Cd Se Cd Se Cd Se Cd Se Cd Se Cd Se Cd Se Cd Se Cd Se Cd Se Cd Se Cd Se Cd Se Cd Se Cd Se Cd Se Cd Se Cd Se Cd Se Cd Se Cd Se Cd Se Cd Se Cd Se Cd Se Cd Se Cd Se Cd Se Cd Se Cd Se Cd Se O O O O Ba P Ba P Ba O O O O O O O O Ba P Ba P Ba O O O O O O O O Ba P Ba P Ba O O O O O O O O Ba P Ba P Ba O O O O O O O O Ba P Ba P Ba O O O O O O O O Ba P Ba P Ba O O O O O O O O Ba P Ba P Ba O O O O O O O O Ba P Ba P Ba O O O O O O O O Ba P Ba P Ba O O O O O O O O Ba P Ba P Ba O O O O O O O O Ba P Ba P Ba O O O O O O O O Ba P Ba P Ba O O O O", "substrate_atoms": 96, "positions_from_the_learned_potential_A": [[6.5, 6.54, 7.74], [-2.16, 11.2, 6.9], [-4.33, 10.57, 8.25], [-4.33, 7.85, 8.37], [0.0, 14.05, 10.89], [-0.0, 11.4, 10.8], [-2.16, 10.57, 12.08], [-2.16, 7.92, 12.08], [6.49, 7.05, 14.58], [-2.16, 11.44, 14.58], [-4.33, 10.57, 15.83], [-4.33, 7.92, 15.83], [-0.0, 14.1, 18.33], [-0.0, 11.44, 18.33], [-2.16, 10.57, 19.58], [-2.16, 7.92, 19.58], [6.49, 7.05, 22.07], [-2.16, 11.44, 22.07], [4.34, 3.66, 23.44], [-4.33, 8.05, 23.16], [-0.01, 0.03, 25.82], [-0.11, 11.41, 25.92], [-2.14, 10.14, 27.05], [-2.32, 7.53, 27.12], [2.17, 6.54, 7.74], [2.16, 4.15, 6.9], [0.0, 3.52, 8.25], [0.0, 0.8, 8.37], [4.33, 7.0, 10.89], [4.33, 4.35, 10.8], [2.16, 3.52, 12.08], [-6.49, 7.92, 12.08], [2.16, 7.05, 14.58], [2.16, 4.39, 14.58], [0.0, 3.52, 15.83], [0.0, 0.87, 15.83], [4.33, 7.05, 18.33], [4.33, 4.39, 18.33], [2.16, 3.52, 19.58], [-6.49, 7.92, 19.58], [2.16, 7.05, 22.07], [2.16, 4.39, 22.07], [0.03, 3.54, 23.31], [-0.0, 0.88, 23.3], [4.29, 6.96, 25.91], [4.33, 4.26, 26.02], [2.07, 3.03, 26.8], [-6.44, 7.55, 27.07], [-6.49, 6.54, 7.74], [2.16, 11.2, 6.9], [0.0, 10.57, 8.25], [0.0, 7.85, 8.37], [-4.33, 7.0, 10.89], [-4.33, 4.35, 10.8], [2.16, 10.57, 12.08], [2.16, 7.92, 12.08], [-6.49, 7.05, 14.58], [2.16, 11.44, 14.58], [0.0, 10.57, 15.83], [0.0, 7.92, 15.83], [-4.33, 7.05, 18.33], [-4.33, 4.39, 18.33], [2.16, 10.57, 19.58], [2.16, 7.92, 19.58], [-6.49, 7.05, 22.07], [2.16, 11.44, 22.07], [-0.01, 10.6, 23.37], [-0.0, 7.94, 23.34], [-4.38, 7.11, 25.57], [-4.33, 4.45, 25.56], [2.25, 10.66, 26.85], [2.2, 7.98, 27.16], [-2.16, 6.54, 7.74], [-2.16, 4.15, 6.9], [4.33, 10.57, 8.25], [4.33, 7.85, 8.37], [0.0, 7.0, 10.89], [-0.0, 4.35, 10.8], [-2.16, 3.52, 12.08], [6.49, 7.92, 12.08], [-2.16, 7.05, 14.58], [-2.16, 4.39, 14.58], [4.33, 10.57, 15.83], [4.33, 7.92, 15.83], [-0.0, 7.05, 18.33], [-0.0, 4.39, 18.33], [-2.16, 3.52, 19.58], [6.49, 7.92, 19.58], [-2.16, 7.05, 22.07], [-2.16, 4.39, 22.07], [4.3, 10.41, 23.17], [4.32, 7.8, 23.35], [-0.01, 7.27, 25.9], [0.16, 4.53, 25.82], [-2.09, 3.32, 26.07], [6.45, 8.0, 26.91], [-3.06, 8.16, 46.86], [-2.38, 4.15, 46.69], [-0.34, 5.75, 46.7], [-0.53, 13.42, 46.25], [1.43, 1.38, 45.72], [-1.23, 4.78, 45.91], [-4.83, 4.78, 45.96], [-3.9, 8.77, 45.75], [6.35, 8.7, 45.71], [-0.28, 3.58, 45.48], [1.44, 12.91, 44.71], [-4.76, 7.67, 45.03], [-1.75, 5.49, 44.64], [-3.21, 2.87, 43.64], [2.04, 2.98, 43.7], [-0.32, 1.06, 43.63], [-4.76, 4.84, 43.2], [-2.91, 7.06, 42.91], [7.46, 7.13, 42.79], [-0.39, 3.71, 42.7], [-3.89, 3.72, 42.56], [-6.53, 7.29, 42.47], [-0.32, 13.02, 42.24], [-2.81, 4.36, 41.65], [3.85, 9.85, 41.7], [6.8, 7.9, 41.64], [1.1, 1.71, 40.56], [2.06, 12.29, 40.56], [-4.6, 6.8, 40.51], [-0.41, 3.66, 39.95], [5.79, 9.34, 39.67], [-5.49, 5.84, 39.66], [-0.34, 12.98, 39.53], [0.47, 2.5, 39.41], [-2.16, 6.05, 39.4], [-4.61, 4.69, 39.12], [1.58, 3.1, 38.51], [-0.42, 1.54, 38.56], [-6.12, 6.64, 38.51], [-3.17, 7.5, 37.43], [-2.21, 3.98, 37.42], [-0.21, 5.54, 37.38], [-0.35, 12.97, 36.82], [-7.13, 8.08, 36.54], [-1.1, 4.58, 36.53], [-4.61, 4.67, 36.4], [-3.8, 8.29, 36.28], [6.56, 8.31, 36.27], [-0.22, 3.43, 35.98], [1.64, 12.41, 35.38], [-4.68, 7.33, 35.43], [-1.73, 5.38, 35.38], [-3.1, 2.71, 34.3], [2.18, 2.72, 34.29], [-0.15, 0.76, 34.24], [-4.64, 4.65, 33.7], [-2.72, 6.82, 33.5], [7.59, 6.88, 33.38], [-0.24, 3.39, 33.24], [-3.75, 3.5, 33.14], [-6.41, 7.05, 33.03], [-4.54, 9.27, 32.75], [-2.67, 4.17, 32.26], [4.04, 9.56, 32.32], [6.92, 7.73, 32.3], [1.4, 1.73, 31.23], [2.38, 11.86, 31.21], [-4.73, 6.45, 30.11], [-0.35, 3.45, 30.47], [6.03, 8.85, 30.15], [-5.39, 5.06, 29.96], [-4.59, 9.26, 30.03], [0.63, 2.31, 30.02], [-2.1, 5.78, 30.07], [-4.27, 4.01, 29.76], [1.66, 3.04, 29.1], [-0.17, 1.21, 29.35], [2.26, 11.88, 28.78], [1.27, 11.69, 46.86], [1.95, 7.67, 46.69], [3.98, 9.28, 46.7], [-4.86, 9.89, 46.25], [5.76, 4.9, 45.72], [3.1, 8.3, 45.91], [-0.5, 8.3, 45.96], [0.43, 12.29, 45.75], [2.02, 5.17, 45.71], [4.05, 7.1, 45.48], [-2.89, 9.38, 44.71], [-0.43, 11.19, 45.03], [2.57, 9.02, 44.64], [1.12, 6.4, 43.64], [6.37, 6.5, 43.7], [4.01, 4.58, 43.63], [-0.43, 8.36, 43.2], [1.42, 10.58, 42.91], [3.13, 3.6, 42.79], [3.93, 7.23, 42.7], [0.44, 7.24, 42.56], [-2.2, 10.81, 42.47], [-4.65, 9.5, 42.24], [1.52, 7.88, 41.65], [-0.48, 6.32, 41.7], [2.47, 4.37, 41.64], [5.43, 5.23, 40.56], [-2.27, 8.76, 40.56], [-0.28, 10.33, 40.51], [3.92, 7.18, 39.95], [1.46, 5.82, 39.67], [-1.16, 9.37, 39.66], [-4.67, 9.46, 39.53], [4.8, 6.02, 39.41], [2.17, 9.57, 39.4], [-0.28, 8.21, 39.12], [5.91, 6.63, 38.51], [3.91, 5.06, 38.56], [-1.8, 10.16, 38.51], [1.16, 11.02, 37.43], [2.12, 7.5, 37.42], [4.12, 9.07, 37.38], [-4.68, 9.45, 36.82], [-2.8, 11.61, 36.54], [3.23, 8.11, 36.53], [-0.28, 8.2, 36.4], [0.53, 11.81, 36.28], [2.23, 4.79, 36.27], [4.11, 6.95, 35.98], [-2.69, 8.89, 35.38], [-0.35, 10.85, 35.43], [2.6, 8.9, 35.38], [1.22, 6.24, 34.3], [6.51, 6.24, 34.29], [4.18, 4.28, 34.24], [-0.33, 8.13, 33.69], [1.59, 10.35, 33.45], [3.26, 3.36, 33.38], [4.1, 6.91, 33.26], [0.57, 6.99, 33.14], [-2.06, 10.58, 33.14], [-0.18, 12.82, 32.73], [1.67, 7.61, 32.24], [-0.31, 6.04, 32.28], [2.58, 4.21, 32.29], [5.42, 5.02, 31.42], [-2.18, 8.43, 31.11], [-0.14, 9.98, 31.21], [4.0, 6.93, 30.51], [1.65, 5.51, 30.17], [-1.02, 9.07, 30.29], [-0.18, 12.63, 29.92], [4.91, 5.69, 30.13], [2.31, 9.12, 30.21], [-0.16, 7.95, 29.7], [6.09, 6.24, 29.32], [4.02, 4.72, 29.34], [-1.64, 10.06, 29.26]], "relaxed_positions_A": [[6.5, 6.54, 7.74], [-2.16, 11.2, 6.9], [-4.33, 10.57, 8.25], [-4.33, 7.85, 8.37], [0.0, 14.05, 10.89], [-0.0, 11.4, 10.8], [-2.16, 10.57, 12.08], [-2.16, 7.92, 12.08], [6.49, 7.05, 14.58], [-2.16, 11.44, 14.58], [-4.33, 10.57, 15.83], [-4.33, 7.92, 15.83], [0.0, 14.1, 18.33], [0.0, 11.44, 18.33], [-2.16, 10.57, 19.58], [-2.16, 7.92, 19.58], [6.49, 7.05, 22.07], [-2.16, 11.44, 22.07], [4.34, 3.66, 23.43], [-4.32, 8.06, 23.15], [0.01, 0.03, 25.83], [-0.11, 11.42, 25.91], [-2.15, 10.17, 27.06], [-2.31, 7.55, 27.12], [2.17, 6.54, 7.74], [2.16, 4.15, 6.9], [0.0, 3.52, 8.25], [0.0, 0.8, 8.37], [4.33, 7.0, 10.89], [4.33, 4.35, 10.8], [2.16, 3.52, 12.08], [-6.49, 7.92, 12.08], [2.16, 7.05, 14.58], [2.16, 4.39, 14.58], [0.0, 3.52, 15.83], [0.0, 0.87, 15.83], [4.33, 7.05, 18.33], [4.33, 4.39, 18.33], [2.16, 3.52, 19.58], [-6.49, 7.92, 19.58], [2.16, 7.05, 22.07], [2.16, 4.39, 22.07], [0.03, 3.54, 23.31], [0.0, 0.89, 23.31], [4.29, 6.97, 25.91], [4.32, 4.28, 26.01], [2.07, 3.06, 26.81], [-6.42, 7.58, 27.07], [-6.49, 6.54, 7.74], [2.16, 11.2, 6.9], [0.0, 10.57, 8.25], [0.0, 7.85, 8.37], [-4.33, 7.0, 10.89], [-4.33, 4.35, 10.8], [2.16, 10.57, 12.08], [2.16, 7.92, 12.08], [-6.49, 7.05, 14.58], [2.16, 11.44, 14.58], [0.0, 10.57, 15.83], [0.0, 7.92, 15.83], [-4.33, 7.05, 18.33], [-4.33, 4.39, 18.33], [2.16, 10.57, 19.58], [2.16, 7.92, 19.58], [-6.49, 7.05, 22.07], [2.16, 11.44, 22.07], [-0.01, 10.59, 23.36], [-0.0, 7.94, 23.34], [-4.37, 7.14, 25.56], [-4.34, 4.48, 25.57], [2.24, 10.68, 26.86], [2.21, 8.01, 27.17], [-2.16, 6.54, 7.74], [-2.16, 4.15, 6.9], [4.33, 10.57, 8.25], [4.33, 7.85, 8.37], [0.0, 7.0, 10.89], [-0.0, 4.35, 10.8], [-2.16, 3.52, 12.08], [6.49, 7.92, 12.08], [-2.16, 7.05, 14.58], [-2.16, 4.39, 14.58], [4.33, 10.57, 15.83], [4.33, 7.92, 15.83], [0.0, 7.05, 18.33], [0.0, 4.39, 18.33], [-2.16, 3.52, 19.58], [6.49, 7.92, 19.58], [-2.16, 7.05, 22.07], [-2.16, 4.39, 22.07], [4.3, 10.42, 23.18], [4.32, 7.81, 23.35], [-0.0, 7.3, 25.91], [0.15, 4.56, 25.82], [-2.1, 3.32, 26.04], [6.46, 8.02, 26.89], [-3.04, 8.14, 46.86], [-2.37, 4.13, 46.69], [-0.33, 5.73, 46.7], [-0.52, 13.39, 46.25], [1.44, 1.36, 45.72], [-1.21, 4.76, 45.91], [-4.82, 4.75, 45.96], [-3.88, 8.74, 45.75], [6.37, 8.67, 45.71], [-0.27, 3.55, 45.48], [1.45, 12.88, 44.71], [-4.74, 7.65, 45.03], [-1.74, 5.47, 44.64], [-3.19, 2.85, 43.64], [2.05, 2.96, 43.7], [-0.31, 1.03, 43.62], [-4.74, 4.82, 43.2], [-2.9, 7.04, 42.9], [7.47, 7.1, 42.79], [-0.38, 3.68, 42.69], [-3.88, 3.7, 42.56], [-6.52, 7.27, 42.46], [-0.3, 13.0, 42.24], [-2.8, 4.34, 41.65], [3.86, 9.82, 41.69], [6.81, 7.87, 41.64], [1.11, 1.68, 40.56], [2.07, 12.26, 40.56], [-4.59, 6.78, 40.51], [-0.4, 3.63, 39.95], [5.81, 9.32, 39.67], [-5.47, 5.82, 39.66], [-0.33, 12.96, 39.53], [0.48, 2.48, 39.41], [-2.14, 6.02, 39.4], [-4.6, 4.66, 39.11], [1.59, 3.08, 38.51], [-0.4, 1.52, 38.56], [-6.11, 6.61, 38.51], [-3.15, 7.47, 37.43], [-2.19, 3.96, 37.42], [-0.2, 5.52, 37.37], [-0.33, 12.95, 36.82], [-7.12, 8.06, 36.53], [-1.08, 4.56, 36.53], [-4.6, 4.65, 36.4], [-3.78, 8.27, 36.28], [6.58, 8.29, 36.27], [-0.2, 3.4, 35.98], [1.66, 12.39, 35.38], [-4.67, 7.31, 35.43], [-1.72, 5.36, 35.38], [-3.09, 2.69, 34.3], [2.2, 2.7, 34.29], [-0.14, 0.74, 34.24], [-4.63, 4.63, 33.7], [-2.71, 6.8, 33.48], [7.61, 6.86, 33.38], [-0.23, 3.37, 33.23], [-3.74, 3.48, 33.14], [-6.39, 7.02, 33.02], [-4.53, 9.25, 32.75], [-2.66, 4.15, 32.25], [4.05, 9.54, 32.32], [6.94, 7.71, 32.29], [1.39, 1.73, 31.24], [2.38, 11.83, 31.23], [-4.74, 6.44, 30.16], [-0.36, 3.44, 30.46], [6.03, 8.84, 30.14], [-5.4, 5.05, 29.97], [-4.59, 9.25, 30.05], [0.63, 2.3, 30.03], [-2.11, 5.74, 30.03], [-4.28, 4.01, 29.75], [1.66, 3.03, 29.12], [-0.17, 1.19, 29.36], [2.24, 11.91, 28.8], [1.29, 11.67, 46.86], [1.96, 7.65, 46.69], [4.0, 9.25, 46.7], [-4.85, 9.87, 46.25], [5.77, 4.88, 45.72], [3.12, 8.28, 45.91], [-0.49, 8.28, 45.96], [0.45, 12.27, 45.75], [2.04, 5.15, 45.71], [4.06, 7.08, 45.48], [-2.88, 9.36, 44.71], [-0.41, 11.17, 45.03], [2.59, 8.99, 44.64], [1.14, 6.38, 43.64], [6.38, 6.48, 43.7], [4.02, 4.56, 43.62], [-0.42, 8.34, 43.2], [1.43, 10.56, 42.9], [3.14, 3.58, 42.79], [3.95, 7.21, 42.69], [0.45, 7.22, 42.56], [-2.19, 10.79, 42.46], [-4.63, 9.48, 42.24], [1.53, 7.86, 41.65], [-0.46, 6.3, 41.69], [2.48, 4.35, 41.64], [5.44, 5.21, 40.56], [-2.25, 8.74, 40.56], [-0.26, 10.31, 40.51], [3.93, 7.16, 39.95], [1.48, 5.8, 39.67], [-1.15, 9.34, 39.66], [-4.66, 9.43, 39.53], [4.81, 6.0, 39.41], [2.18, 9.55, 39.4], [-0.27, 8.19, 39.11], [5.92, 6.6, 38.51], [3.93, 5.04, 38.56], [-1.78, 10.14, 38.51], [1.18, 11.0, 37.43], [2.14, 7.48, 37.42], [4.13, 9.05, 37.37], [-4.66, 9.42, 36.82], [-2.79, 11.59, 36.53], [3.24, 8.09, 36.53], [-0.27, 8.18, 36.4], [0.54, 11.79, 36.28], [2.25, 4.77, 36.27], [4.12, 6.93, 35.98], [-2.67, 8.87, 35.38], [-0.34, 10.83, 35.43], [2.61, 8.88, 35.38], [1.24, 6.21, 34.3], [6.53, 6.22, 34.29], [4.19, 4.26, 34.24], [-0.32, 8.11, 33.7], [1.59, 10.34, 33.45], [3.27, 3.34, 33.38], [4.11, 6.88, 33.26], [0.58, 6.97, 33.14], [-2.05, 10.56, 33.13], [-0.17, 12.8, 32.74], [1.67, 7.59, 32.24], [-0.3, 6.02, 32.28], [2.59, 4.2, 32.29], [5.44, 5.01, 31.4], [-2.18, 8.4, 31.11], [-0.13, 9.95, 31.21], [4.01, 6.91, 30.52], [1.65, 5.5, 30.18], [-1.02, 9.05, 30.29], [-0.21, 12.6, 29.96], [4.91, 5.68, 30.12], [2.31, 9.11, 30.22], [-0.15, 7.93, 29.7], [6.08, 6.23, 29.3], [4.01, 4.71, 29.34], [-1.63, 10.05, 29.27]], "largest_force_eV_per_A": 0.027}, "notes_on_the_results": {"warnings": ["The joined cell has rearranged, moving an atom of O in Ba₃P₂O₈ by 1.6 Å, and another search could end elsewhere."]}, "run_times": ["structure search with the learned potential PET-MAD and D3 (252 atoms): 850 s on 16 vCPUs (AMD EPYC).", "r²SCAN+rVV10 potentials and edges of a bulk crystal in our DFT code, 2 runs (4 to 13 atoms): 5 to 6 s each on 16 vCPUs (AMD EPYC).", "HSE06 band edges of a bulk crystal in our DFT code, 2 runs (4 to 13 atoms): 21 to 26 s each on 16 vCPUs (Intel Xeon).", "r²SCAN+rVV10 relaxation of a slab in our DFT code, 3 runs (96 to 252 atoms): 92 to 1,710 s each on 16 vCPUs (Intel Xeon).", "r²SCAN+rVV10 single point of a slab in our DFT code, 3 runs (96 to 252 atoms): 93 to 440 s each on 16 vCPUs (Intel Xeon)."]}